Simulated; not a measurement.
{"series": "Pd clusters on monolayer 1T-SnS₂", "what_changes": "the number of atoms", "about": "These values are gathered from the members' own records, and the series may have further members that aren't given here. A pair of members is compared in the methods that have both. The methods disagree on it if two put it in opposite orders, each by more than any stated margin, and it's otherwise too close to tell if one is within that margin. Signs are counted likewise. A percentage is null where the mean size is within the margin. Agreement between methods doesn't show that they're right.", "quantities": [{"quantity": "binding of the last atom, against a lone adatom, in eV", "methods_and_checks": ["Slab DFT in our DFT code, on the lowest flat and heaped clusters that a search with learned potentials and DFT found. Each semilocal method relaxed those, and any hybrid's or VASP's values are single points. A positive binding is a gain. One that breaks or much stretches a bond of the slab counts as reacted, and is used only where no other was found, or where most clusters react. A cluster is heaped if an atom sits on top of others, or stands over 1.2 Å above one and clearly further from the slab, so an upright one counts. Any other is called flat, and can be tilted, puckered or even three-dimensional. Either may be a saddle. This method missed our own marks against measurements. In r²SCAN+rVV10, dimers' binding on metals had a median error of 47% (0.09 eV; always guessing the measured median gives 34%), too strong in 6 of 14, with the right sign in 10 of 11 changes over 0.1 eV. Lone atoms' binding, nearly all on metals, had a median error of 26% (0.53 eV; always guessing the measured median gives 15%), too strong in 21 of 26, with the right sign in 48 of 62 changes over 0.1 eV. Whether the flat cluster of six is the lower gave the observed wetting in 50 of 59 pairs, and wrongly said 'wets' in 9 and 'does not wet' in 0, while guessing that metals alone are wetted gets 50. No nitride, silica or passivated face was among these. The search can miss a form's lowest cluster, and the slab, its mesh or a sheet's cell can be too small. A search of twice the effort from another seed, on 25 random pairs whose surface mostly stays intact, ended over 0.1 eV lower for 8 of 129 structures and as much higher for 1 (by at most 1.2 eV, or 11% of that one's binding against free atoms). It found 6 forms that the first hadn't, and missed 3. With a denser mesh (and a metal one layer thicker) or a wider sheet, the binding per atom of 12 clusters of four against free atoms moved by at most 0.09 eV (2%). Heaped less flat moved by at most 0.11 eV (10% of its mean size), but for one case whose new search missed the lowest heap, by 2.0 eV."], "members": [{"member": "2 atoms", "note": "Its flat form's atoms differ in height by 1.1 Å, so that form isn't a level layer. A reacted structure lies 0.5 eV lower in r²SCAN+rVV10. Its own record lists doubts.", "r²SCAN+rVV10": -0.63, "PBEsol": -0.64, "rev-vdW-DF2": -0.57, "HSE06+D3(BJ)": -0.74}, {"member": "3 atoms", "note": "A reacted structure lies 1.2 eV lower in r²SCAN+rVV10. Its own record lists doubts.", "r²SCAN+rVV10": -0.27, "PBEsol": -0.23, "rev-vdW-DF2": -0.36}, {"member": "4 atoms", "note": "Its flat form's atoms differ in height by 1.1 Å, so that form isn't a level layer. A reacted structure lies 1.3 eV lower in r²SCAN+rVV10. Its own record lists doubts.", "r²SCAN+rVV10": -0.18, "PBEsol": -0.25}, {"member": "5 atoms", "note": "Its flat form's atoms differ in height by 1.1 Å, so that form isn't a level layer. A reacted structure lies 1.7 eV lower in r²SCAN+rVV10. Its own record lists doubts.", "r²SCAN+rVV10": -0.12, "PBEsol": -0.19}, {"member": "6 atoms", "note": "Its flat form's atoms differ in height by 1.1 Å, so that form isn't a level layer. A reacted structure lies 1.2 eV lower in r²SCAN+rVV10. Its own record lists doubts.", "r²SCAN+rVV10": -0.03}], "agreement": {"margin": 0.05, "all methods": {"on_each_member's_sign": {"agree": 4, "disagree": 0}, "on_each_pair's_order": {"agree": 4, "disagree": 0, "too_close_to_tell": 2}}, "PBEsol against r²SCAN+rVV10": {"on_each_member's_sign": {"agree": 4, "disagree": 0}, "on_each_pair's_order": {"agree": 4, "disagree": 0, "too_close_to_tell": 2}, "mean_difference": -0.0275, "mean_absolute_difference_as_percent_of_the_mean_size": 15.8, "mean_absolute_difference_in_changes_between_members_as_percent_of_their_mean_size": 24.1}, "rev-vdW-DF2 against r²SCAN+rVV10": {"on_each_member's_sign": {"agree": 2, "disagree": 0}, "on_each_pair's_order": {"agree": 1, "disagree": 0}, "mean_difference": -0.015, "mean_absolute_difference_as_percent_of_the_mean_size": 16.7, "mean_absolute_difference_in_changes_between_members_as_percent_of_their_mean_size": 41.7}}}, {"quantity": "energy per atom over the bulk metal, in eV", "methods_and_checks": ["Slab DFT in our DFT code, on the lowest flat and heaped clusters that a search with learned potentials and DFT found. Each semilocal method relaxed those, and any hybrid's or VASP's values are single points. A positive binding is a gain. One that breaks or much stretches a bond of the slab counts as reacted, and is used only where no other was found, or where most clusters react. A cluster is heaped if an atom sits on top of others, or stands over 1.2 Å above one and clearly further from the slab, so an upright one counts. Any other is called flat, and can be tilted, puckered or even three-dimensional. Either may be a saddle. This method missed our own marks against measurements. In r²SCAN+rVV10, dimers' binding on metals had a median error of 47% (0.09 eV; always guessing the measured median gives 34%), too strong in 6 of 14, with the right sign in 10 of 11 changes over 0.1 eV. Lone atoms' binding, nearly all on metals, had a median error of 26% (0.53 eV; always guessing the measured median gives 15%), too strong in 21 of 26, with the right sign in 48 of 62 changes over 0.1 eV. Whether the flat cluster of six is the lower gave the observed wetting in 50 of 59 pairs, and wrongly said 'wets' in 9 and 'does not wet' in 0, while guessing that metals alone are wetted gets 50. No nitride, silica or passivated face was among these. The search can miss a form's lowest cluster, and the slab, its mesh or a sheet's cell can be too small. A search of twice the effort from another seed, on 25 random pairs whose surface mostly stays intact, ended over 0.1 eV lower for 8 of 129 structures and as much higher for 1 (by at most 1.2 eV, or 11% of that one's binding against free atoms). It found 6 forms that the first hadn't, and missed 3. With a denser mesh (and a metal one layer thicker) or a wider sheet, the binding per atom of 12 clusters of four against free atoms moved by at most 0.09 eV (2%). Heaped less flat moved by at most 0.11 eV (10% of its mean size), but for one case whose new search missed the lowest heap, by 2.0 eV."], "members": [{"member": "2 atoms", "note": "Its flat form's atoms differ in height by 1.1 Å, so that form isn't a level layer. A reacted structure lies 0.5 eV lower in r²SCAN+rVV10. Its own record lists doubts.", "r²SCAN+rVV10": 1.17, "PBEsol": 0.89, "rev-vdW-DF2": 0.9}, {"member": "3 atoms", "note": "A reacted structure lies 1.2 eV lower in r²SCAN+rVV10. Its own record lists doubts.", "r²SCAN+rVV10": 1.15, "PBEsol": 0.86, "rev-vdW-DF2": 0.92}, {"member": "4 atoms", "note": "Its flat form's atoms differ in height by 1.1 Å, so that form isn't a level layer. A reacted structure lies 1.3 eV lower in r²SCAN+rVV10. Its own record lists doubts.", "r²SCAN+rVV10": 1.12, "PBEsol": 0.84}, {"member": "5 atoms", "note": "Its flat form's atoms differ in height by 1.1 Å, so that form isn't a level layer. A reacted structure lies 1.7 eV lower in r²SCAN+rVV10. Its own record lists doubts.", "r²SCAN+rVV10": 1.09, "PBEsol": 0.83, "rev-vdW-DF2": 0.84}, {"member": "6 atoms", "note": "Its flat form's atoms differ in height by 1.1 Å, so that form isn't a level layer. A reacted structure lies 1.2 eV lower in r²SCAN+rVV10. Its own record lists doubts.", "r²SCAN+rVV10": 1.06}], "agreement": {"margin": 0.04, "all methods": {"on_each_member's_sign": {"agree": 4, "disagree": 0}, "on_each_pair's_order": {"agree": 2, "disagree": 0, "too_close_to_tell": 4}}, "PBEsol against r²SCAN+rVV10": {"on_each_member's_sign": {"agree": 4, "disagree": 0}, "on_each_pair's_order": {"agree": 2, "disagree": 0, "too_close_to_tell": 4}, "mean_difference": -0.278, "mean_absolute_difference_as_percent_of_the_mean_size": 24.5, "mean_absolute_difference_in_changes_between_members_as_percent_of_their_mean_size": 33.3}, "rev-vdW-DF2 against r²SCAN+rVV10": {"on_each_member's_sign": {"agree": 3, "disagree": 0}, "on_each_pair's_order": {"agree": 2, "disagree": 0, "too_close_to_tell": 1}, "mean_difference": -0.25, "mean_absolute_difference_as_percent_of_the_mean_size": 22.0, "mean_absolute_difference_in_changes_between_members_as_percent_of_their_mean_size": 50.0}}}, {"quantity": "heaped less flat, for the whole cluster (positive if flat is lower), in eV", "methods_and_checks": ["Slab DFT in our DFT code, on the lowest flat and heaped clusters that a search with learned potentials and DFT found. Each semilocal method relaxed those, and any hybrid's or VASP's values are single points. A positive binding is a gain. One that breaks or much stretches a bond of the slab counts as reacted, and is used only where no other was found, or where most clusters react. A cluster is heaped if an atom sits on top of others, or stands over 1.2 Å above one and clearly further from the slab, so an upright one counts. Any other is called flat, and can be tilted, puckered or even three-dimensional. Either may be a saddle. This method missed our own marks against measurements. In r²SCAN+rVV10, dimers' binding on metals had a median error of 47% (0.09 eV; always guessing the measured median gives 34%), too strong in 6 of 14, with the right sign in 10 of 11 changes over 0.1 eV. Lone atoms' binding, nearly all on metals, had a median error of 26% (0.53 eV; always guessing the measured median gives 15%), too strong in 21 of 26, with the right sign in 48 of 62 changes over 0.1 eV. Whether the flat cluster of six is the lower gave the observed wetting in 50 of 59 pairs, and wrongly said 'wets' in 9 and 'does not wet' in 0, while guessing that metals alone are wetted gets 50. No nitride, silica or passivated face was among these. The search can miss a form's lowest cluster, and the slab, its mesh or a sheet's cell can be too small. A search of twice the effort from another seed, on 25 random pairs whose surface mostly stays intact, ended over 0.1 eV lower for 8 of 129 structures and as much higher for 1 (by at most 1.2 eV, or 11% of that one's binding against free atoms). It found 6 forms that the first hadn't, and missed 3. With a denser mesh (and a metal one layer thicker) or a wider sheet, the binding per atom of 12 clusters of four against free atoms moved by at most 0.09 eV (2%). Heaped less flat moved by at most 0.11 eV (10% of its mean size), but for one case whose new search missed the lowest heap, by 2.0 eV."], "members": [{"member": "3 atoms", "note": "A reacted structure lies 1.2 eV lower in r²SCAN+rVV10. Its own record lists doubts.", "r²SCAN+rVV10": 2.92, "rev-vdW-DF2": 2.95}, {"member": "4 atoms", "note": "Its flat form's atoms differ in height by 1.1 Å, so that form isn't a level layer. A reacted structure lies 1.3 eV lower in r²SCAN+rVV10. Its own record lists doubts.", "r²SCAN+rVV10": 1.22, "PBEsol": 1.46, "HSE06+D3(BJ)": 1.46}, {"member": "5 atoms", "note": "Its flat form's atoms differ in height by 1.1 Å, so that form isn't a level layer. A reacted structure lies 1.7 eV lower in r²SCAN+rVV10. Its own record lists doubts.", "r²SCAN+rVV10": 0.77}, {"member": "6 atoms", "note": "Its flat form's atoms differ in height by 1.1 Å, so that form isn't a level layer. A reacted structure lies 1.2 eV lower in r²SCAN+rVV10. Its own record lists doubts.", "r²SCAN+rVV10": 0.9, "HSE06+D3(BJ)": 1.09}], "agreement": {"margin": 0.05, "all methods": {"on_each_member's_sign": {"agree": 3, "disagree": 0}, "on_each_pair's_order": {"agree": 1, "disagree": 0}}, "HSE06+D3(BJ) against r²SCAN+rVV10": {"on_each_member's_sign": {"agree": 2, "disagree": 0}, "on_each_pair's_order": {"agree": 1, "disagree": 0}, "mean_difference": 0.215, "mean_absolute_difference_as_percent_of_the_mean_size": 20.3, "mean_absolute_difference_in_changes_between_members_as_percent_of_their_mean_size": 15.6}}}]}